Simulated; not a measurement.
{"series": "C at the grain boundaries of Mo (bcc)", "what_changes": "the boundary", "about": "These values are gathered from the members' own records, and the series may have further members that aren't given here. A pair of members is compared in the methods that have both. The methods disagree on it if two put it in opposite orders, each by more than any stated margin, and it's otherwise too close to tell if one is within that margin. Signs are counted likewise. A percentage is null where the mean size is within the margin. Agreement between methods doesn't show that they're right.", "quantities": [{"quantity": "segregation energy, in eV: the guest's lowest form at the boundary less its lowest in the bulk, so negative where it's bound", "methods_and_checks": ["r²SCAN relaxations, from a learned potential's search, with the other methods as single points on those structures, scaled to their own lattices. They're at 0 K, with one guest in a small periodic cell. In our tests on 14 cases in metals, twice the area moved the lowest segregation energy by 0.04 eV on average (6% of the mean size, and at most 0.20 eV), and the change in the work of separation by 0.05 eV on average (5% of the mean size, and at most 0.39 eV). Harder searches on other potentials found a form over 0.05 eV lower, in the bulk or at the boundary, in none of 40 random cases, and on the faces in 1 of 40. This sort missed its lab check, of segregation energies in metals. Differences between guests' enthalpies in one metal were off by 0.43 eV, or 139% of their measured size. The median of three of our higher-energy boundaries stood for a polycrystal. Ours is the lowest site's energy at 0 K, while a measurement is made hot, and averages over many sites."], "members": [{"member": "Σ3 (112)[1-10] symmetric tilt boundary", "r²SCAN": -1.34, "PBEsol": -1.33, "RPBE": -1.23}, {"member": "Σ3 (110) twist boundary", "r²SCAN": -1.27, "PBEsol": -1.25, "RPBE": -1.17}, {"member": "Σ5 (310)[001] symmetric tilt boundary", "r²SCAN": -2.31, "PBEsol": -2.36, "RPBE": -2.08}, {"member": "Σ13 (431)[-111] symmetric tilt boundary", "r²SCAN": -1.77, "PBEsol": -1.77, "RPBE": -1.56}, {"member": "Σ11 (332)[1-10] symmetric tilt boundary", "r²SCAN": -2.14, "PBEsol": -2.15, "RPBE": -1.98}, {"member": "Σ13 (510)[001] symmetric tilt boundary", "r²SCAN": -2.65, "PBEsol": -2.66, "RPBE": -2.36}, {"member": "Σ7 (321)[-111] symmetric tilt boundary", "r²SCAN": -1.85, "PBEsol": -1.84, "RPBE": -1.62}, {"member": "Σ3 (111)[1-10] symmetric tilt boundary", "r²SCAN": -2.44, "PBEsol": -2.4, "RPBE": -2.22}, {"member": "Σ11 (113)[1-10] symmetric tilt boundary", "r²SCAN": -3.07, "PBEsol": -3.05, "RPBE": -2.78}, {"member": "Σ17 (530)[001] symmetric tilt boundary", "r²SCAN": -2.28, "PBEsol": -2.22, "RPBE": -2.02}, {"member": "Σ9 (114)[1-10] symmetric tilt boundary", "r²SCAN": -2.74, "PBEsol": -2.77, "RPBE": -2.5}, {"member": "Σ19 (116)[1-10] symmetric tilt boundary", "r²SCAN": -2.5, "PBEsol": -2.54, "RPBE": -2.24}, {"member": "Σ5 (210)[001] symmetric tilt boundary", "r²SCAN": -2.31, "PBEsol": -2.34, "RPBE": -2.1}, {"member": "Σ9 (221)[1-10] symmetric tilt boundary", "r²SCAN": -2.23, "PBEsol": -2.19, "RPBE": -2.04}, {"member": "Σ5 (001) twist boundary", "r²SCAN": -2.97, "PBEsol": -2.89, "RPBE": -2.69}], "agreement": {"margin": 0.05, "all methods": {"on_each_member's_sign": {"agree": 15, "disagree": 0}, "on_each_pair's_order": {"agree": 96, "disagree": 0, "too_close_to_tell": 9}}, "PBEsol against r²SCAN": {"on_each_member's_sign": {"agree": 15, "disagree": 0}, "on_each_pair's_order": {"agree": 99, "disagree": 0, "too_close_to_tell": 6}, "mean_difference": 0.00733, "mean_absolute_difference_as_percent_of_the_mean_size": 1.3, "mean_absolute_difference_in_changes_between_members_as_percent_of_their_mean_size": 7.2}, "RPBE against r²SCAN": {"on_each_member's_sign": {"agree": 15, "disagree": 0}, "on_each_pair's_order": {"agree": 98, "disagree": 0, "too_close_to_tell": 7}, "mean_difference": 0.219, "mean_absolute_difference_as_percent_of_the_mean_size": 9.7, "mean_absolute_difference_in_changes_between_members_as_percent_of_their_mean_size": 11.0}}}, {"quantity": "change in the ideal work of separation, in eV for each guest, when the boundary is parted into two free faces, with the guest in its lowest form on or just under either face", "methods_and_checks": ["r²SCAN relaxations, from a learned potential's search, with the other methods as single points on those structures, scaled to their own lattices. They're at 0 K, with one guest in a small periodic cell. In our tests on 14 cases in metals, twice the area moved the lowest segregation energy by 0.04 eV on average (6% of the mean size, and at most 0.20 eV), and the change in the work of separation by 0.05 eV on average (5% of the mean size, and at most 0.39 eV). Harder searches on other potentials found a form over 0.05 eV lower, in the bulk or at the boundary, in none of 40 random cases, and on the faces in 1 of 40. This sort passed its lab check, of the sign of a guest's effect on cohesion in metals. Most of those measurements are loose, and the size of the change is unchecked."], "members": [{"member": "Σ3 (112)[1-10] symmetric tilt boundary", "r²SCAN": -0.26, "PBEsol": -0.19, "RPBE": -0.2}, {"member": "Σ3 (110) twist boundary", "r²SCAN": -0.43, "PBEsol": -0.36, "RPBE": -0.39}, {"member": "Σ5 (310)[001] symmetric tilt boundary", "r²SCAN": -0.26, "PBEsol": -0.11, "RPBE": -0.26}, {"member": "Σ13 (431)[-111] symmetric tilt boundary", "r²SCAN": 0.17, "PBEsol": 0.37, "RPBE": 0.12}, {"member": "Σ11 (332)[1-10] symmetric tilt boundary", "r²SCAN": 0.69, "PBEsol": 0.79, "RPBE": 0.59}, {"member": "Σ13 (510)[001] symmetric tilt boundary", "r²SCAN": -0.29, "PBEsol": -0.11, "RPBE": -0.3}, {"member": "Σ7 (321)[-111] symmetric tilt boundary", "r²SCAN": 0.25, "PBEsol": 0.37, "RPBE": 0.17}, {"member": "Σ3 (111)[1-10] symmetric tilt boundary", "r²SCAN": 0.94, "PBEsol": 1.01, "RPBE": 0.82}, {"member": "Σ11 (113)[1-10] symmetric tilt boundary", "r²SCAN": 0.66, "PBEsol": 0.73, "RPBE": 0.6}, {"member": "Σ17 (530)[001] symmetric tilt boundary", "r²SCAN": -0.31, "PBEsol": -0.26, "RPBE": -0.33}, {"member": "Σ9 (114)[1-10] symmetric tilt boundary", "r²SCAN": 0.34, "PBEsol": 0.46, "RPBE": 0.32}, {"member": "Σ19 (116)[1-10] symmetric tilt boundary", "r²SCAN": -0.2, "PBEsol": -0.05, "RPBE": -0.21}, {"member": "Σ5 (210)[001] symmetric tilt boundary", "r²SCAN": -0.2, "PBEsol": -0.07, "RPBE": -0.18}, {"member": "Σ9 (221)[1-10] symmetric tilt boundary", "r²SCAN": 0.54, "PBEsol": 0.64, "RPBE": 0.5}, {"member": "Σ5 (001) twist boundary", "note": "The host's moves on the faces count from a stored cell, which moves by up to 0.5 Å with no guest.", "r²SCAN": 0.21, "PBEsol": 0.07, "RPBE": 0.06}], "agreement": {"margin": 0.05, "all methods": {"on_each_member's_sign": {"agree": 14, "disagree": 0, "too_close_to_tell": 1}, "on_each_pair's_order": {"agree": 89, "disagree": 2, "too_close_to_tell": 14}}, "PBEsol against r²SCAN": {"on_each_member's_sign": {"agree": 14, "disagree": 0, "too_close_to_tell": 1}, "on_each_pair's_order": {"agree": 92, "disagree": 0, "too_close_to_tell": 13}, "mean_difference": 0.096, "mean_absolute_difference_as_percent_of_the_mean_size": 29.9, "mean_absolute_difference_in_changes_between_members_as_percent_of_their_mean_size": 15.7}, "RPBE against r²SCAN": {"on_each_member's_sign": {"agree": 15, "disagree": 0}, "on_each_pair's_order": {"agree": 91, "disagree": 0, "too_close_to_tell": 14}, "mean_difference": -0.036, "mean_absolute_difference_as_percent_of_the_mean_size": 13.6, "mean_absolute_difference_in_changes_between_members_as_percent_of_their_mean_size": 13.5}}}]}